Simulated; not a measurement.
{"series": "Local modes of C_N–v_N(+2) across hosts", "what_changes": "the host", "about": "These values are gathered from the members' own records, and the series may have further members that aren't given here. A pair of members is compared in the methods that have both. The methods disagree on it if two put it in opposite orders, each by more than any stated margin, and it's otherwise too close to tell if one is within that margin. Signs are counted likewise. A percentage is null where the mean size is within the margin. Agreement between methods doesn't show that they're right.", "quantities": [{"quantity": "the harmonic wavenumber of the highest local vibrational mode of the defect's light atoms and their neighbours, in cm⁻¹", "methods_and_checks": ["Plane-wave PAW DFT in VASP, by finite displacements, in cells of 64 to 224 sites. Each method relaxes the defect itself, on one fixed lattice. A mode counts as local only outside the host's phonon bands, so a defect with none may still vibrate faster than one whose mode lies in a gap between them. Another method's value is for the mode that is highest in r²SCAN, though it may not be that method's own highest. It's r²SCAN's value times their ratio, which may be from a smaller cell or fewer k-points. A small v is a vacancy. For modes of heavier atoms, r²SCAN passed a check against 45 measured lines in semiconductors, with none in an oxide. It found no mode for one. Its harmonic values of the rest were 2.0% off on average and 9% at worst, and its changes between defects in one host were 8% off, with the right sign in 269 of the 270 that were over 3%. HSE06 was about 2% off, and PBEsol and RPBE 3 to 4% too low."], "members": [{"member": "cubic BN", "note": "In r²SCAN it lies 6% above the host's phonon bands, but so near them that the longest longitudinal optical waves, which the cell lacks, may reach it. The light atom with the largest share is C (40%), which is nearest to B at 1.48 Å and B at 1.55 Å.", "r²SCAN": 1386.0, "HSE06": 1400.0, "PBEsol": 1368.0, "RPBE": 1381.0}, {"member": "wurtzite AlN", "note": "In r²SCAN it lies 3% above the host's phonon bands, but so near them that the longest longitudinal optical waves, which the cell lacks, may reach it. The light atom with the largest share is C (64%), which is nearest to Al at 1.86 Å and Al at 1.89 Å.", "r²SCAN": 925.0, "HSE06": 928.0, "PBEsol": 900.0, "RPBE": 908.0}, {"member": "β-Si₃N₄", "note": "In r²SCAN it lies 8% above the host's phonon bands. The light atom with the largest share is C (71%), which is nearest to Si at 1.68 Å and Si at 1.77 Å. Its form may be metastable in r²SCAN.", "r²SCAN": 1211.0, "HSE06": 1217.0, "PBEsol": 1180.0, "RPBE": 1191.0}], "agreement": {"margin": 10.0, "all methods": {"on_each_member's_sign": {"agree": 3, "disagree": 0}, "on_each_pair's_order": {"agree": 3, "disagree": 0}}, "HSE06 against r²SCAN": {"on_each_member's_sign": {"agree": 3, "disagree": 0}, "on_each_pair's_order": {"agree": 3, "disagree": 0}, "mean_difference": 7.67, "mean_absolute_difference_as_percent_of_the_mean_size": 0.7, "mean_absolute_difference_in_changes_between_members_as_percent_of_their_mean_size": 2.4}, "PBEsol against r²SCAN": {"on_each_member's_sign": {"agree": 3, "disagree": 0}, "on_each_pair's_order": {"agree": 3, "disagree": 0}, "mean_difference": -24.7, "mean_absolute_difference_as_percent_of_the_mean_size": 2.1, "mean_absolute_difference_in_changes_between_members_as_percent_of_their_mean_size": 2.8}, "RPBE against r²SCAN": {"on_each_member's_sign": {"agree": 3, "disagree": 0}, "on_each_pair's_order": {"agree": 3, "disagree": 0}, "mean_difference": -14.0, "mean_absolute_difference_as_percent_of_the_mean_size": 1.2, "mean_absolute_difference_in_changes_between_members_as_percent_of_their_mean_size": 3.3}}}]}